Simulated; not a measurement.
{"series": "On NiF₂(110), one Ni atom takes 2 of a neutral base", "what_changes": "the ligand", "about": "These values are gathered from the members' own records, and the series may have further members that aren't given here. A pair of members is compared in the methods that have both. The methods disagree on it if two put it in opposite orders, each by more than any stated margin, and it's otherwise too close to tell if one is within that margin. Signs are counted likewise. A percentage is null where the mean size is within the margin. Agreement between methods doesn't show that they're right.", "quantities": [{"quantity": "the energy to take up the last ligand, in eV", "methods_and_checks": ["A model of a step in thermal atomic layer etching. Materials and reagents are varied systematically, so this pair needn't be a known or workable etch. Each value is the energy of its equation's right side less the left, so a large positive one is a very unfavourable step. What isn't in square brackets is a gas. Each gas is the one written molecule, though some would condense or form dimers, as those of Al and Ga do strongly. Plane-wave PAW DFT, with no zero-point terms. Learned potentials proposed the structures, r²SCAN+rVV10 converged them, and any other method is a single point on those. RPBE has no dispersion term, so can put a state that dispersion binds, as it does a large adsorbed molecule, far too high. This sort of step hasn't been checked against measurements on surfaces. With two or more ligands on the atom, one search alone can miss a far lower form. "], "members": [{"member": "NH₃", "note": "[Ni with 1 NH₃] + NH₃ → [Ni with 2 NH₃]. With 2 NH₃, a form with a ligand on a neighbouring atom may lie lower. HSE06-D3(BJ) and rev-vdW-DF2 are less sure here. Its own record lists a doubt.", "r²SCAN+rVV10": -0.13, "HSE06-D3(BJ)": -0.08, "rev-vdW-DF2": -0.2, "RPBE": 0.01, "ωB97M-V": -0.15}, {"member": "PMe₃", "note": "[Ni with 1 PMe₃] + PMe₃ → [Ni with 2 PMe₃]. In r²SCAN+rVV10 another spin of the surface lies within 0.3 eV, which the other methods didn't calculate and may prefer. PMe₃ is trimethylphosphine. HSE06-D3(BJ) and rev-vdW-DF2 are less sure here.", "r²SCAN+rVV10": -0.07, "HSE06-D3(BJ)": 0.0, "ωB97M-V": -0.01}, {"member": "py", "note": "[Ni with 1 py] + pyridine → [Ni with 2 py]. py is pyridine. By DFT, the surface with 2 py on its Ni atom is metastable by about 1.4 eV. HSE06-D3(BJ) and rev-vdW-DF2 are less sure here. Its own record lists a doubt.", "r²SCAN+rVV10": -0.43, "HSE06-D3(BJ)": -0.37, "rev-vdW-DF2": -0.5, "RPBE": 0.34, "ωB97M-V": -0.46}]}, {"quantity": "the energy for the atom to leave with its ligands, in eV", "methods_and_checks": ["A model of a step in thermal atomic layer etching. Materials and reagents are varied systematically, so this pair needn't be a known or workable etch. Each value is the energy of its equation's right side less the left, so a large positive one is a very unfavourable step. What isn't in square brackets is a gas. Each gas is the one written molecule, though some would condense or form dimers, as those of Al and Ga do strongly. Plane-wave PAW DFT, with no zero-point terms. Learned potentials proposed the structures, r²SCAN+rVV10 converged them, and any other method is a single point on those. RPBE has no dispersion term, so can put a state that dispersion binds, as it does a large adsorbed molecule, far too high. This sort of step hasn't been checked against measurements on surfaces. With two or more ligands on the atom, one search alone can miss a far lower form. "], "members": [{"member": "NH₃", "note": "[Ni with 2 NH₃] → [vacancy] + NiF₂(NH₃)₂. With 2 NH₃, a form with a ligand on a neighbouring atom may lie lower. In r²SCAN+rVV10 another spin of NiF₂(NH₃)₂ lies within 0.3 eV, which the other methods didn't calculate and may prefer. The Ni ion's spin changes, on which methods differ much. In r²SCAN+rVV10 the vacancy can heal by 0.9 eV. HSE06-D3(BJ) and rev-vdW-DF2 are less sure here. Its own record lists a doubt.", "r²SCAN+rVV10": 4.98, "HSE06-D3(BJ)": 4.62, "rev-vdW-DF2": 3.32, "RPBE": 1.96, "ωB97M-V": 5.09}, {"member": "PMe₃", "note": "[Ni with 2 PMe₃] → [vacancy] + NiF₂(PMe₃)₂. In r²SCAN+rVV10 another spin of the surface lies within 0.3 eV, which the other methods didn't calculate and may prefer. The Ni ion's spin changes, on which methods differ much. In r²SCAN+rVV10 the vacancy can heal by 0.9 eV. HSE06-D3(BJ) and rev-vdW-DF2 are less sure here.", "r²SCAN+rVV10": 4.65, "HSE06-D3(BJ)": 4.44, "ωB97M-V": 4.9}, {"member": "py", "note": "[Ni with 2 py] → [vacancy] + NiF₂(py)₂. In r²SCAN+rVV10 another spin of NiF₂(py)₂ lies within 0.3 eV, which the other methods didn't calculate and may prefer. The Ni ion's spin changes, on which methods differ much. By DFT, the surface with 2 py on its Ni atom is metastable by about 1.4 eV. In r²SCAN+rVV10 the vacancy can heal by 0.9 eV. HSE06-D3(BJ) and rev-vdW-DF2 are less sure here. Its own record lists a doubt.", "r²SCAN+rVV10": 5.0, "HSE06-D3(BJ)": 4.74, "rev-vdW-DF2": 3.35, "RPBE": 1.28, "ωB97M-V": 5.26}]}, {"quantity": "the energy of the whole removal from this site, in eV", "methods_and_checks": ["A model of a step in thermal atomic layer etching. Materials and reagents are varied systematically, so this pair needn't be a known or workable etch. Each value is the energy of its equation's right side less the left, so a large positive one is a very unfavourable step. What isn't in square brackets is a gas. Each gas is the one written molecule, though some would condense or form dimers, as those of Al and Ga do strongly. Plane-wave PAW DFT, with no zero-point terms. Learned potentials proposed the structures, r²SCAN+rVV10 converged them, and any other method is a single point on those. RPBE has no dispersion term, so can put a state that dispersion binds, as it does a large adsorbed molecule, far too high. This sort of step hasn't been checked against measurements on surfaces. With two or more ligands on the atom, one search alone can miss a far lower form. "], "members": [{"member": "NH₃", "note": "[surface] + 2 NH₃ → [vacancy] + NiF₂(NH₃)₂. In r²SCAN+rVV10 another spin of NiF₂(NH₃)₂ lies within 0.3 eV, which the other methods didn't calculate and may prefer. The Ni ion's spin changes, on which methods differ much. In r²SCAN+rVV10 the vacancy can heal by 0.9 eV. HSE06-D3(BJ) and rev-vdW-DF2 are less sure here. Its own record lists a doubt.", "r²SCAN+rVV10": 3.0, "HSE06-D3(BJ)": 2.84, "rev-vdW-DF2": 1.4, "RPBE": 0.78, "ωB97M-V": 3.2}, {"member": "PMe₃", "note": "[surface] + 2 PMe₃ → [vacancy] + NiF₂(PMe₃)₂. The Ni ion's spin changes, on which methods differ much. In r²SCAN+rVV10 the vacancy can heal by 0.9 eV. HSE06-D3(BJ) and rev-vdW-DF2 are less sure here.", "r²SCAN+rVV10": 2.31, "HSE06-D3(BJ)": 2.36, "rev-vdW-DF2": 0.74, "RPBE": 0.27, "ωB97M-V": 2.83}, {"member": "py", "note": "[surface] + 2 pyridine → [vacancy] + NiF₂(py)₂. In r²SCAN+rVV10 another spin of NiF₂(py)₂ lies within 0.3 eV, which the other methods didn't calculate and may prefer. The Ni ion's spin changes, on which methods differ much. In r²SCAN+rVV10 the vacancy can heal by 0.9 eV. HSE06-D3(BJ) and rev-vdW-DF2 are less sure here. Its own record lists a doubt.", "r²SCAN+rVV10": 2.56, "HSE06-D3(BJ)": 2.55, "rev-vdW-DF2": 1.0, "RPBE": 0.67, "ωB97M-V": 2.89}], "agreement": {"margin": 0.03, "all methods but RPBE": {"on_each_member's_sign": {"agree": 3, "disagree": 0}, "on_each_pair's_order": {"agree": 3, "disagree": 0}}, "all methods": {"on_each_member's_sign": {"agree": 3, "disagree": 0}, "on_each_pair's_order": {"agree": 3, "disagree": 0}}, "HSE06-D3(BJ) against r²SCAN+rVV10": {"on_each_member's_sign": {"agree": 3, "disagree": 0}, "on_each_pair's_order": {"agree": 3, "disagree": 0}, "mean_difference": -0.04, "mean_absolute_difference_as_percent_of_the_mean_size": 2.8, "mean_absolute_difference_in_changes_between_members_as_percent_of_their_mean_size": 30.4}, "rev-vdW-DF2 against r²SCAN+rVV10": {"on_each_member's_sign": {"agree": 3, "disagree": 0}, "on_each_pair's_order": {"agree": 3, "disagree": 0}, "mean_difference": -1.58, "mean_absolute_difference_as_percent_of_the_mean_size": 60.1, "mean_absolute_difference_in_changes_between_members_as_percent_of_their_mean_size": 5.8}, "ωB97M-V against r²SCAN+rVV10": {"on_each_member's_sign": {"agree": 3, "disagree": 0}, "on_each_pair's_order": {"agree": 3, "disagree": 0}, "mean_difference": 0.35, "mean_absolute_difference_as_percent_of_the_mean_size": 13.3, "mean_absolute_difference_in_changes_between_members_as_percent_of_their_mean_size": 46.4}, "RPBE against r²SCAN+rVV10": {"on_each_member's_sign": {"agree": 3, "disagree": 0}, "on_each_pair's_order": {"agree": 3, "disagree": 0}, "mean_difference": -2.05, "mean_absolute_difference_as_percent_of_the_mean_size": 78.1, "mean_absolute_difference_in_changes_between_members_as_percent_of_their_mean_size": 47.8}}}, {"quantity": "the energy of the whole removal from the bulk crystal, in eV", "methods_and_checks": ["A model of a step in thermal atomic layer etching. Materials and reagents are varied systematically, so this pair needn't be a known or workable etch. Each value is the energy of its equation's right side less the left, so a large positive one is a very unfavourable step. What isn't in square brackets is a gas. Each gas is the one written molecule, though some would condense or form dimers, as those of Al and Ga do strongly. Plane-wave PAW DFT, with no zero-point terms. Learned potentials proposed the structures, r²SCAN+rVV10 converged them, and any other method is a single point on those. RPBE has no dispersion term, so can put a state that dispersion binds, as it does a large adsorbed molecule, far too high. This sort of step hasn't been checked against measurements on surfaces. With two or more ligands on the atom, one search alone can miss a far lower form. "], "members": [{"member": "NH₃", "note": "[Ni's share of the crystal] + 2 NH₃ → NiF₂(NH₃)₂. In r²SCAN+rVV10 another spin of NiF₂(NH₃)₂ lies within 0.3 eV, which the other methods didn't calculate and may prefer. The Ni ion's spin changes, on which methods differ much. Its own record lists a doubt.", "r²SCAN+rVV10": 1.04, "HSE06-D3(BJ)": 1.03, "rev-vdW-DF2": -0.12, "RPBE": -0.31, "ωB97M-V": 1.2}, {"member": "PMe₃", "note": "[Ni's share of the crystal] + 2 PMe₃ → NiF₂(PMe₃)₂. The Ni ion's spin changes, on which methods differ much.", "r²SCAN+rVV10": 0.35, "HSE06-D3(BJ)": 0.55, "rev-vdW-DF2": -0.78, "RPBE": -0.82, "ωB97M-V": 0.84}, {"member": "py", "note": "[Ni's share of the crystal] + 2 pyridine → NiF₂(py)₂. In r²SCAN+rVV10 another spin of NiF₂(py)₂ lies within 0.3 eV, which the other methods didn't calculate and may prefer. The Ni ion's spin changes, on which methods differ much. Its own record lists a doubt.", "r²SCAN+rVV10": 0.6, "rev-vdW-DF2": -0.52, "RPBE": -0.42, "ωB97M-V": 0.9}]}]}